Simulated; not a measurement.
{"material": "amorphous Si₇₆La₁₅Y₉ oxide", "family": "silicate, aluminate and oxynitride glasses", "design": {"Al": 0, "Mg": 0, "Sr": 0, "La": 15, "Y": 9, "Sc": 0, "Ta": 0, "Ti": 0, "nitrogen": 0}, "nominal_atomic_percent": {"Si": 26.39, "La": 5.21, "Y": 3.12, "O": 65.28}, "method": "One small cell of this glass, which a learned potential quenched from the melt. r²SCAN in the DFT code relaxed the atoms without spin, in a cell whose volume the potential had set, and HSE06 was run on the result. A gap lies between a cell's highest filled and lowest empty levels at Γ, so tail and defect states count. The formation energy is from the elements' crystals and O₂ and N₂ molecules, with no correction. The quench is many orders of magnitude faster than any real melt's, and the glass has no hydrogen or pores, so a deposited film may be denser or lighter. This composition may crystallise or unmix when it is really melted.", "check_against_measurements": "None of these values has been checked against measurements.", "atoms_in_the_cell": {"La": 3, "O": 51, "Si": 21, "Y": 3}, "shows_crystalline_order": false, "formation_energy_ev_per_atom": -3.083, "r2scan_gap_ev": 4.625, "hse06_gap_ev": 5.993, "relaxation": {"converged": true, "steps": 12, "energy_change_ev": -0.143, "largest_force_left_ev_per_angstrom": 0.023}, "structure_from_the_learned_potential": {"cubic_cell_side_angstrom": 10.501, "positions_angstrom": {"La": [[8.199, 4.368, 9.199], [10.39, 8.772, 4.121], [7.772, 8.265, 9.111]], "O": [[5.174, 2.983, 5.584], [8.351, 7.333, 5.104], [6.107, 2.546, 8.176], [8.734, 2.453, 0.299], [2.204, 7.452, 0.713], [1.658, 10.359, 4.362], [4.988, 3.011, 2.816], [5.886, 5.172, 1.677], [2.791, 0.37, 2.051], [9.544, 5.143, 5.699], [5.725, 7.244, 4.517], [0.334, 1.457, 2.335], [0.071, 9.33, 8.382], [1.06, 10.441, 0.177], [3.559, 5.171, 2.919], [1.351, 3.873, 3.638], [7.535, 6.957, 2.593], [9.175, 3.181, 4.008], [5.619, 4.956, 7.358], [7.304, 6.437, 10.386], [5.063, 9.419, 5.838], [1.444, 6.497, 3.321], [8.435, 6.44, 7.75], [9.055, 0.17, 4.251], [4.972, 0.119, 8.139], [3.862, 4.025, 0.553], [2.392, 8.127, 7.376], [2.306, 3.171, 8.74], [7.658, 3.466, 6.381], [0.245, 1.429, 8.717], [2.952, 5.786, 9.162], [8.998, 10.403, 10.098], [8.551, 4.819, 1.319], [6.672, 1.513, 4.097], [10.385, 7.955, 2.024], [7.824, 0.491, 1.911], [10.464, 7.569, 6.486], [0.6, 6.951, 9.047], [5.423, 7.934, 8.05], [7.257, 5.05, 4.386], [1.839, 2.453, 0.644], [4.009, 9.119, 3.547], [4.165, 1.775, 9.906], [2.779, 5.543, 5.447], [0.843, 2.622, 6.538], [3.967, 1.145, 4.285], [0.858, 5.533, 0.783], [10.267, 3.975, 8.675], [7.271, 9.591, 7.392], [6.695, 9.479, 3.697], [6.614, 0.859, 10.126]], "Si": [[3.067, 2.937, 10.148], [5.46, 1.323, 9.07], [9.17, 6.563, 6.347], [8.422, 4.111, 5.066], [4.558, 4.345, 1.991], [5.203, 2.177, 4.179], [7.182, 6.645, 4.139], [1.069, 6.914, 1.782], [6.046, 3.526, 6.823], [1.5, 0.994, 1.33], [7.611, 0.325, 3.519], [0.017, 0.05, 9.449], [5.374, 8.842, 4.379], [8.047, 1.02, 0.412], [2.296, 5.184, 3.971], [1.775, 6.35, 10.034], [0.894, 8.008, 7.822], [3.095, 10.469, 3.601], [0.798, 2.859, 8.115], [7.327, 5.847, 1.398], [5.668, 9.369, 7.337]], "Y": [[3.843, 6.372, 7.265], [10.245, 3.605, 1.815], [0.445, 1.94, 4.606]]}}, "structure_relaxed_by_dft": {"cubic_cell_side_angstrom": 10.501, "positions_angstrom": {"La": [[8.154, 4.385, 9.181], [10.38, 8.792, 4.168], [7.778, 8.298, 9.096]], "O": [[5.163, 2.954, 5.542], [8.331, 7.322, 5.107], [6.12, 2.542, 8.124], [8.737, 2.45, 0.288], [2.192, 7.485, 0.753], [1.647, 10.408, 4.427], [4.902, 2.989, 2.802], [5.939, 5.074, 1.63], [2.747, 0.269, 2.083], [9.546, 5.145, 5.733], [5.717, 7.211, 4.516], [0.328, 1.443, 2.355], [0.122, 9.397, 8.333], [1.035, 10.407, 0.186], [3.652, 5.266, 2.941], [1.488, 3.883, 3.632], [7.516, 6.943, 2.582], [9.263, 3.194, 4.017], [5.64, 4.935, 7.301], [7.31, 6.428, 10.385], [5.08, 9.398, 5.829], [1.466, 6.505, 3.363], [8.376, 6.439, 7.753], [8.939, 0.033, 4.201], [4.944, 0.131, 8.105], [3.796, 4.054, 0.583], [2.37, 8.068, 7.352], [2.292, 3.207, 8.798], [7.672, 3.427, 6.334], [0.241, 1.488, 8.769], [2.908, 5.834, 9.177], [9.005, 10.4, 10.059], [8.59, 4.832, 1.338], [6.679, 1.517, 4.013], [10.399, 7.971, 2.083], [7.791, 0.449, 1.843], [10.421, 7.578, 6.526], [0.57, 7.031, 9.109], [5.42, 7.963, 8.053], [7.295, 5.031, 4.361], [1.879, 2.375, 0.67], [3.888, 9.004, 3.619], [4.22, 1.829, 9.896], [2.836, 5.549, 5.478], [0.844, 2.712, 6.588], [4.005, 1.061, 4.258], [0.862, 5.553, 0.824], [10.26, 4.033, 8.72], [7.264, 9.624, 7.413], [6.548, 9.478, 3.588], [6.645, 0.868, 10.047]], "Si": [[3.073, 2.923, 10.182], [5.473, 1.331, 9.018], [9.143, 6.57, 6.369], [8.463, 4.109, 5.062], [4.552, 4.35, 1.993], [5.197, 2.145, 4.141], [7.177, 6.628, 4.132], [1.086, 6.932, 1.832], [6.059, 3.508, 6.767], [1.481, 0.937, 1.351], [7.543, 0.27, 3.441], [0.027, 0.075, 9.439], [5.313, 8.792, 4.369], [8.052, 1.012, 0.36], [2.384, 5.228, 3.991], [1.754, 6.4, 10.072], [0.889, 8.022, 7.837], [3.062, 10.409, 3.633], [0.79, 2.915, 8.167], [7.342, 5.836, 1.386], [5.67, 9.385, 7.331]], "Y": [[3.874, 6.388, 7.306], [10.25, 3.574, 1.779], [0.639, 2.077, 4.62]]}}, "run_times": ["a learned potential's quench at 7 K/ps in LAMMPS, 4 melts to a run, 4 runs (398 to 400 atoms): 3,078 to 4,224 s each on 4 vCPUs (AMD EPYC).", "a learned potential's quench of 6 small cells in LAMMPS (78 atoms): 252 s on 4 vCPUs (AMD EPYC).", "r²SCAN relaxation, 6 runs (78 to 83 atoms): 47 to 75 s each on 16 vCPUs (AMD EPYC, Intel Xeon).", "r²SCAN single point, 6 runs (78 to 83 atoms): 7 to 9 s each on 16 vCPUs (AMD EPYC, Intel Xeon).", "HSE06 single point, 6 runs (78 to 83 atoms): 13 to 27 s each on 16 vCPUs (AMD EPYC, Intel Xeon)."]}